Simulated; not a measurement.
{"title": "Diffusion of Na through Pd₂Si, as an interstitial", "series": ["Guests in Pd₂Si, between the sites", "Na in silicides, between the sites"], "method": "Plane-wave PAW DFT in our DFT code, in a neutral periodic cell of the ideal crystal, of fixed size, at 0 K, with no zero-point energy or spin–orbit coupling. The learned potential PET-OMat-S 1.0 proposed starting structures, and gives none of the values. r²SCAN relaxed them with quicker settings: a 2×2×2 k-mesh, a smearing of 0.2 eV, coarser grids, larger cores for a host's late metals, and plane waves that fade out around 390 eV. r²SCAN's energies are single points at those structures, on a 6×6×5 mesh (interpolated from a coarser one) with that cutoff at 390 eV and a search for lower electronic and magnetic states, and are extrapolated from a smearing of 0.1 eV to none. PBEsol, RPBE and optB86b-vdW gave single points on the coarse mesh, with spin only where r²SCAN has moments and with those structures stretched to each one's own lattice, and take r²SCAN's correction for the mesh.", "search": "The potential found 15 forms and tried 68 paths between them. r²SCAN then made 17 relaxations, screened the saddles that could matter by single points, and made 7 climbing-image elastic bands, from bent starts. No saddle's vibrations were calculated. The search lets the guest push out a host atom that stays near, but adds no other defect to the ideal crystal. This is diffusion through the perfect lattice, while in a real film grain boundaries are often much faster.", "definitions": "The migration barrier is the highest saddle of the lowest path found on which the guest can travel without end, over the defect's lowest form. The highest saddle over the guest's own element is the solution energy plus the barrier. The guest comes from body-centred cubic Na. A relaxation volume is by how much the defect would swell the crystal at a fixed shape (which the bulk modulus also assumes), and directions are on the conventional cell's three axes.", "known_errors": "Interstitials' barriers in compounds haven't been checked against measurements. In tests, a final mesh 1.6 times as dense moved 9 barriers by 0.01 eV on average (0.4% of their size, and 0.03 eV at most), and 21 vacancies' formation energies by 0.03 eV on average (1.4% of their size, and 0.13 eV at most). Cells of twice the size moved 14 barriers by 0.09 eV on average (3.0% of their size, and 0.39 eV at most), and 12 vacancies' formation energies by 0.07 eV on average (2.3% of their size, and 0.29 eV at most). VASP in our DFT code's place moved 7 barriers by 0.01 eV on average (0.3% of their size, and 0.02 eV at most), and 4 vacancies' formation energies by 0.01 eV on average (0.3% of their size, and 0.02 eV at most). The search can miss a lower path or form. Of 53 routes that a test searched again, twice as hard and with other potentials, 4 ended with a saddle or a resting form over 0.1 eV lower, and 2 with one that much higher, by up to 23% of the barrier. ", "host": {"name": "Pd₂Si", "structure": "Fe₂P type", "space_group": "P-62m (189)", "r²SCAN lattice constants, Å": [6.468, 6.468, 3.505], "r²SCAN bulk modulus, GPa": 194, "supercell": "108 sites, at least 11.2 Å from their images", "formation energy, eV per atom": {"r²SCAN": -0.69, "PBEsol": -0.76, "RPBE": -0.66, "optB86b-vdW": -0.67}, "r²SCAN mean Bader charges, e": {"Pd": -0.39, "Si": 0.78}, "r²SCAN chemical potentials, in eV from the pure elements'": {"Pd-rich": {"Pd": 0.0, "Si": -2.08}, "Si-rich": {"Pd": -1.04, "Si": 0.0}}}, "values": {"migration barrier, eV": {"r²SCAN": 2.58, "PBEsol": 2.65, "RPBE": 2.35, "optB86b-vdW": 2.5}, "solution energy, eV": {"r²SCAN": 1.04, "PBEsol": 1.52, "RPBE": 1.1, "optB86b-vdW": 1.26}, "highest saddle over the guest's own element, eV": {"r²SCAN": 3.62, "PBEsol": 4.17, "RPBE": 3.45, "optB86b-vdW": 3.76}, "directions": "That barrier is for travel along [0 0 1] or any equivalent. No way in all three dimensions was established.", "agreement": "r²SCAN, PBEsol, RPBE and optB86b-vdW put the migration barrier from 2.35 to 2.65 eV, a spread of 12% of r²SCAN's value."}, "rates": {"about": "Each is log₁₀ of a rate in s⁻¹, as ν exp(−E/kT) with that functional's energy. ν is 3.9 THz, the frequency in a sine-shaped well of the limiting hop's r²SCAN height, length and mass. That leaves out the entropy and the number of equivalent hops, which can add two or more decades, and an error of 0.1 eV is 0.75 decades at 400 °C.", "one interstitial's passages over the highest saddle": {"100 °C": {"r²SCAN": -22.3, "PBEsol": -23.2, "RPBE": -19.1, "optB86b-vdW": -21.2}, "400 °C": {"r²SCAN": -6.7, "PBEsol": -7.3, "RPBE": -5.0, "optB86b-vdW": -6.1}, "800 °C": {"r²SCAN": 0.5, "PBEsol": 0.1, "RPBE": 1.6, "optB86b-vdW": 0.8}}}, "the lowest form, in r²SCAN": {"form": "The guest lies off the sites, 1.75 Å from the nearest. Empty or shared sites: Si (1.8 Å from the guest), Si (1.8 Å from the guest). An atom of Si (2.7 Å from the guest) lies off the sites, 2.37 Å from an atom of Pd. An atom of Si (2.7 Å from the guest) lies off the sites, 2.37 Å from an atom of Pd.", "guest's nearest atoms' distances, Å": {"Pd": [2.56, 2.56, 2.57, 2.91, 2.91, 2.91, 2.91, 2.92, 2.92], "Si": [2.75, 2.75]}, "guest's Bader charge, e": 0.76, "guest's Bader volume, Å³": 6.8, "guest's moment, μB": 0.0, "relaxation volume, Å³": 20.6, "atoms around the guest (x y z from it, Å)": "Pd -1.82 -1.80 0.00; Pd 2.48 -0.65 0.00; Pd -0.66 2.48 0.00; Si 0.00 0.01 2.75; Si 0.00 0.01 -2.75; Pd 0.79 -2.14 -1.82; Pd 0.79 -2.14 1.82; Pd -2.24 0.41 -1.81; Pd -2.24 0.41 1.81; Pd 1.47 1.76 -1.81; Pd 1.47 1.76 1.81"}, "the highest saddle, in r²SCAN": {"on a hop in which": "the guest moves 3.9 Å, an atom of Pd moves 2.05 Å and an atom of Si moves 1.21 Å", "guest's nearest atoms' distances, Å": {"Pd": [2.44, 2.67, 2.71, 2.92, 2.93, 2.94, 3.03], "Si": [2.61, 2.81, 2.83, 3.06]}, "guest's Bader charge, e": 0.77, "guest's Bader volume, Å³": 6.9, "guest's moment, μB": 0.0, "relaxation volume, Å³": 30.4, "atoms around the guest (x y z from it, Å)": "Pd 0.57 -2.36 0.31; Si 0.11 2.61 -0.12; Pd -1.85 1.22 -1.48; Pd 2.17 -0.46 -1.55; Si 0.64 1.55 2.26; Si -2.79 -0.35 0.25; Pd -1.78 -1.78 -1.47; Pd 2.07 -0.39 2.03; Pd -1.80 1.18 2.00; Pd 2.40 1.83 0.22; Si 0.56 -2.15 -2.10; Pd -1.78 -1.78 1.98; Pd -0.16 -0.20 -3.28; Si 0.55 -2.19 2.67"}, "path": {"about": "Energies here are r²SCAN's with the quicker settings, over form A, which is the lowest with the final ones. These hops can be repeated without end, and each round advances the guest by 7.01 Å along [0 0 1] on average.", "forms": {"A": {"energy, eV": 0.0, "form": "The guest lies off the sites, 1.75 Å from the nearest. Empty or shared sites: Si (1.8 Å from the guest), Si (1.8 Å from the guest). An atom of Si (2.7 Å from the guest) lies off the sites, 2.37 Å from an atom of Pd. An atom of Si (2.7 Å from the guest) lies off the sites, 2.37 Å from an atom of Pd."}, "B": {"energy, eV": 0.4, "form": "The guest is on a site of Pd, 0.26 Å from its centre. Empty or shared site: Pd (3.7 Å from the guest). An atom of Pd (2.5 Å from the guest) lies off the sites, 2.39 Å from an atom of Si. An atom of Pd (4.2 Å from the guest) lies off the sites, 2.32 Å from an atom of Si."}}, "hops": [{"from": "A", "to": "B", "in which": "the guest moves 3.9 Å, an atom of Pd moves 2.05 Å and an atom of Si moves 1.21 Å", "top, eV": 2.63}, {"from": "B", "to": "A", "in which": "the guest moves 3.9 Å, an atom of Pd moves 2.05 Å and an atom of Si moves 1.21 Å", "top, eV": 2.63}]}, "run_times": ["r²SCAN relaxation of the perfect supercell, in our DFT code (108 atoms): 83 s on 16 vCPUs (AMD EPYC).", "r²SCAN single points at the full cutoff, on the fine mesh with a search for lower electronic states, and on the coarse mesh, in our DFT code, 3 runs (108 to 109 atoms): 28 to 34 s each on one H100.", "single points in PBEsol, RPBE, optB86b-vdW, in our DFT code, 2 runs (108 to 109 atoms): 11 to 13 s each on one H100.", "relaxations of a reference crystal or molecule in each functional, in our DFT code, 8 runs (1 to 9 atoms): 5 to 43 s each on 8 vCPUs (AMD EPYC, Intel Xeon).", "a search for forms and paths with the learned potential PET-OMat-S 1.0, which only proposes structures, 2 runs (109 atoms): 1,377 to 1,568 s each on 8 vCPUs (AMD EPYC).", "a stretch of the search for the lowest path, which is many r²SCAN relaxations and elastic bands, in our DFT code (109 atoms): 291 s on one H100."]}